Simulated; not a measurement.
{"material": "R32 Ni₃Se₂(10-11) on F-43m CdTe(100)", "family": "metals on semiconductors and insulators", "design": {"substrate": "CdTe", "film": "Ni3Se2", "fit": 1}, "method": "One abrupt interface between two stoichiometric slabs in vacuum, at 0 K, with the film strained to the substrate. Indices are on the axes of each space group's standard setting. Each crystal was relaxed beforehand in r²SCAN+rVV10 in VASP. The learned potential PET-MAD ranked its faces and endings, and with D3 chose the arrangement, and but for magnetic metals and some other magnets set the film's thinning and inner displacements and each slab's far face, which DFT holds as they are. r²SCAN+rVV10 in our DFT code (PAW, 480 eV, dipole correction) relaxed up to 6 Å on each side of the interface, and the same atoms of each slab alone, for up to three pairs of endings. The values are those of the pair with the highest work of separation less the cost of its two cuts, which is the potential's less what the bare slabs gain in DFT. Band edges are those of the unstrained bulk crystals in HSE06, plus any spin–orbit shift from r²SCAN in VASP, lined up by the atoms' potentials in each slab's middle, and followed to the interface along any field there.", "check_against_measurements": {"summary": "The barriers were compared with published measurements on 249 pairs, whatever face was measured and with a pair's two barriers related by its measured gap, and were 0.45 eV off for electrons and 0.53 for holes (root mean square), with the largest misses on wide gaps. Their differences between two substrates under one metal beat predicting none, though for electrons only narrowly without the gaps of over 5 eV, but those between two metals on one substrate didn't: they were 0.44 eV off against 0.38, though 70% of those measured at 0.2 eV or more had the right sign. The works were compared with those of 62 pairs, mostly from liquid drops on ceramics or glass and then raised by 28% (the median by which the solid metals' calculated surface energies exceed their liquids' measured surface tensions), and were 0.76 J/m² too high on average, most of all on nitrides, SiC and diamond, and their differences were worse than predicting none (1.04 against 0.54 J/m²). The dipole is unchecked. Where two metals' barriers were calculated to differ by 0.65 eV or more, the measured difference was typically a third of that, so a ranking of metals is the calculation's, and may not hold in real contacts. The 25 electron barriers that were calculated at 0.6 eV or less, with 1.5 eV or more for holes, were 0.5 eV too low on average. About a fifth of the library was added after this comparison: most of its magnets, ordered alloys and semimetals, every crystal of over 24 atoms, and those with Pr, Nd or a noble gas. Eleven electron barriers with those metals, seven of them Cr's, were then 0.77 eV off, or 0.43 without Cr on BN, which was 2.2 eV too low. Three more were stopped unfinished.", "properties": {"electron barrier": {"bar": "missed, with an error in a change of substrate of 0.63 eV, against a bar of 0.40 and 1.31 for predicting no change", "least_change_taken_as_resolved": "0.65 eV"}, "hole barrier": {"bar": "missed, with an error in a change of substrate of 0.80 eV, against a bar of 0.40 and 1.71 for predicting no change", "least_change_taken_as_resolved": "0.8 eV"}}, "failed": {"a barrier's change between two metals on one substrate": "an error of 0.44 eV, against a bar of 0.40 and 0.38 for predicting no change", "work of separation": "an error in a change of 1.04 J/m², against a bar of 0.45 and 0.54 for predicting no change"}}, "known_limit": "Against measurements of liquid metals on crystals with a gap, this method's works of separation did worse than predicting no change. They are those of ideal, clean faces, and can be many times the measured ones, above all on diamond, SiC and nitrides. Our DFT code often warns that a k-mesh, which is shifted off Γ, lacks the crystal's symmetry. For 107 bulk crystals with that warning, the HSE06 gaps were within 0.1 eV of VASP's. Its effect on the slabs is untested.", "warnings": ["Nothing tests how far the two crystals would react in time, or whether this interface could be grown. Other faces, endings or oxygen contents can give very different values."], "caution": "Some of these results are doubtful; see the notes after them.", "substrate": {"formula": "CdTe", "space_group": "F-43m", "lattice_lengths_A": [6.527, 6.527, 6.527], "face": "(100)", "cells_in_the_ending": 2, "outer_planes_before_relaxing": "Cd, Te₂ at 1.6 Å", "on_the_relaxed_bare_face": "each element's outermost atom lies at a depth of 0.0 Å for Cd and 0.0 Å for Te", "hse06_gap_eV": 1.29, "r2scan_rvv10_gap_without_spin_orbit_coupling_eV": 1.17, "spin_orbit_coupling_included": true, "bare_ionisation_energy_eV": 5.28, "bare_electron_affinity_eV": 3.99}, "film": {"formula": "Ni3Se2", "space_group": "R32", "lattice_lengths_A": [5.96, 5.96, 7.173], "face": "(10-11)", "cells_in_the_ending": 1, "outer_planes_before_relaxing": "NiSe, Ni at 1.1 Å, NiSe at 2.1 Å", "on_the_relaxed_bare_face": "each element's outermost atom lies at a depth of 0.0 Å for Se and 0.3 Å for Ni", "note": "The lattice lengths are the unstrained crystal's, and the bare levels the strained film's.", "bare_work_function_eV": 4.65}, "fit": "5 cells of Ni₃Se₂(10-11) on 4 of CdTe(100), with [11-2-3] along [01-1], in 85.2 Å² and 131 atoms; the film is strained by −0.9% and −2.0% in the plane and +1.6% along its normal", "values": {"electron_barrier_eV": 0.64, "hole_barrier_eV": 0.65, "work_of_separation_J_per_m2": 0.46, "shortest_distance_across_A": 2.59, "interface_dipole_eV": 0.02}, "standard_errors": {}, "definitions": {"electron_barrier_eV": "The substrate's conduction edge less the Fermi level.", "hole_barrier_eV": "The Fermi level less the substrate's valence edge.", "work_of_separation_J_per_m2": "The energy to part the interface into two relaxed slabs, with the film still strained.", "shortest_distance_across_A": "The shortest distance between an atom of the substrate and one of the film.", "interface_dipole_eV": "How far joining raises the film's levels against the substrate's, from where a common vacuum level puts them."}, "search": ["the learned potential PET-MAD, with D3's dispersion, relaxed 32 placings of 2 pairs of endings, and has a work of separation of 0.55 J/m² for this one", "CdTe(100) is made neutral by a partly filled outer plane, and ends, before relaxing and in 2 cells of its face, in Cd, Te₂ at 1.6 Å", "Ni₃Se₂ ends, before relaxing and in one cell of its face, in NiSe, Ni at 1.1 Å, NiSe at 2.1 Å", "Ni₃Se₂ is chiral, and the search may have laid it in either hand"], "other_endings": ["in the same DFT with CdTe ending in Te, Cd₂ at 1.6 Å, which ranks 0.21 J/m² behind: electron barrier 0.32 eV, hole barrier 0.97 eV, dipole −0.63 eV and work of separation 0.51 J/m², with a bare ionisation energy of 6.25 eV for CdTe and Ni–Te nearest across (its joined cell's furthest atom, of Te, moved 1.85 Å; less sure, for a rearranged joined cell)"], "bonding": "shortest distance across 2.59 Å (Ni–Te, the film's atom first); contacts within 1.17 times their covalent radii and 0.7 Å of both atoms' shortest: Ni–Te 3.5 per nm² at 2.59–2.72 Å, Ni–Cd 2.3 per nm² at 2.60–2.66 Å, Se–Cd 2.3 per nm² at 2.90–3.08 Å", "structure": {"cell_A": [[0.0, 9.23, 0.0], [-9.23, 0.0, 0.0], [0.0, 0.0, 48.0]], "symbols": "Cd Te Te Cd Cd Te Te Cd Cd Te Te Cd Cd Te Te Cd Cd Te Te Cd Cd Te Te Cd Cd Te Te Cd Cd Te Te Cd Cd Te Te Cd Cd Te Te Cd Cd Te Te Cd Cd Te Te Cd Cd Te Te Cd Cd Te Te Cd Se Ni Ni Ni Se Se Ni Ni Ni Se Se Ni Ni Ni Se Se Ni Ni Ni Se Se Ni Ni Ni Se Se Ni Ni Ni Se Se Ni Ni Ni Se Se Ni Ni Ni Se Se Ni Ni Ni Se Se Ni Ni Ni Se Se Ni Ni Ni Se Se Ni Ni Ni Se Se Ni Ni Ni Se Se Ni Ni Ni Se Se Ni Ni Ni Se", "substrate_atoms": 56, "positions_from_the_learned_potential_A": [[-6.93, 2.3, 7.46], [-0.32, 2.31, 7.49], [-8.91, 6.92, 7.49], [-4.61, 4.62, 9.17], [-9.23, 4.62, 9.17], [-6.92, 4.6, 10.82], [-2.31, 4.63, 10.82], [-2.31, 6.92, 12.45], [-2.31, 2.31, 12.45], [0.0, 2.31, 14.08], [-0.0, 6.92, 14.08], [-0.0, 0.0, 15.71], [0.0, 4.62, 15.71], [-6.92, 4.62, 17.34], [-2.31, 4.62, 17.34], [-2.31, 6.92, 18.97], [-2.31, 2.31, 18.97], [-0.0, 2.31, 20.6], [-0.0, 6.92, 20.6], [-0.0, 0.0, 22.24], [0.0, 4.62, 22.24], [-6.95, 4.77, 23.92], [-2.29, 4.46, 23.82], [-6.56, 2.48, 25.51], [-7.49, 7.14, 25.6], [-8.77, 1.51, 27.11], [-0.62, 6.47, 27.15], [-8.22, 4.21, 27.92], [-2.31, 6.92, 7.46], [-4.94, 6.93, 7.49], [-4.3, 2.31, 7.49], [-9.23, 0.0, 9.17], [-4.62, 0.0, 9.17], [-2.31, 9.22, 10.82], [-6.92, 0.01, 10.82], [-6.92, 2.31, 12.45], [-6.92, 6.92, 12.45], [-4.62, 6.92, 14.08], [-4.62, 2.31, 14.08], [-4.62, 4.62, 15.71], [-4.62, 0.0, 15.71], [-2.31, 0.0, 17.34], [-6.92, 0.0, 17.34], [-6.92, 2.31, 18.97], [-6.92, 6.92, 18.97], [-4.62, 6.92, 20.6], [-4.62, 2.31, 20.6], [-4.62, 4.62, 22.24], [-4.62, 0.0, 22.24], [-2.31, 9.16, 23.88], [-6.92, 0.11, 23.87], [-2.79, 6.78, 25.36], [-1.85, 2.19, 25.55], [-5.06, 6.98, 27.02], [-4.06, 2.97, 27.12], [-4.64, 0.37, 27.39], [-9.15, 0.71, 40.54], [-7.22, 6.67, 40.2], [-7.34, 8.98, 39.36], [-1.39, 7.02, 38.25], [-8.29, 7.15, 38.22], [-9.18, 0.52, 36.19], [-7.37, 6.56, 36.14], [-7.34, 8.86, 35.09], [-1.37, 7.0, 34.02], [-8.29, 7.06, 34.0], [-9.16, 0.5, 31.9], [-7.35, 6.52, 31.97], [-7.3, 8.83, 30.89], [-8.73, 1.54, 29.69], [-8.08, 6.99, 29.8], [-1.77, 6.25, 40.54], [-9.06, 2.98, 40.2], [-9.19, 5.29, 39.36], [-3.24, 3.33, 38.25], [-0.91, 3.46, 38.22], [-1.79, 6.06, 36.19], [-9.22, 2.86, 36.14], [-9.19, 5.17, 35.09], [-3.21, 3.31, 34.03], [-0.9, 3.36, 33.98], [-1.75, 6.02, 31.9], [-0.03, 2.82, 31.87], [-9.15, 5.13, 30.82], [-1.16, 7.02, 29.66], [-1.03, 3.34, 29.8], [-5.46, 8.09, 40.54], [-3.52, 4.83, 40.2], [-3.65, 7.14, 39.36], [-6.93, 5.17, 38.25], [-4.6, 5.3, 38.22], [-5.48, 7.9, 36.19], [-3.68, 4.71, 36.14], [-3.65, 7.02, 35.09], [-6.9, 5.15, 34.05], [-4.58, 5.2, 33.98], [-5.43, 7.82, 31.99], [-3.67, 4.64, 31.89], [-3.57, 6.94, 30.81], [-4.97, 8.76, 29.91], [-4.58, 5.14, 29.79], [-7.31, 4.4, 40.54], [-5.37, 1.13, 40.2], [-5.5, 3.44, 39.36], [-8.78, 1.48, 38.25], [-6.45, 1.61, 38.22], [-7.33, 4.21, 36.19], [-5.52, 1.02, 36.14], [-5.5, 3.32, 35.09], [-8.76, 1.47, 34.02], [-6.44, 1.51, 33.99], [-7.34, 4.13, 32.0], [-5.5, 0.96, 31.95], [-5.51, 3.23, 30.87], [-6.83, 5.11, 29.93], [-6.36, 1.37, 29.76], [-3.61, 2.56, 40.54], [-1.68, 8.52, 40.2], [-1.8, 1.6, 39.36], [-5.09, 8.87, 38.25], [-2.75, 9.0, 38.22], [-3.64, 2.37, 36.19], [-1.83, 8.4, 36.14], [-1.81, 1.48, 35.09], [-5.04, 8.85, 34.05], [-2.72, 8.9, 33.96], [-3.63, 2.3, 31.93], [-1.79, 8.35, 31.84], [-1.82, 1.4, 30.78], [-3.32, 3.23, 29.69], [-2.68, 8.8, 29.65]], "relaxed_positions_A": [[-6.93, 2.3, 7.46], [-0.32, 2.31, 7.49], [-8.91, 6.92, 7.49], [-4.61, 4.62, 9.17], [-9.23, 4.62, 9.17], [-6.92, 4.6, 10.82], [-2.31, 4.63, 10.82], [-2.31, 6.92, 12.45], [-2.31, 2.31, 12.45], [0.0, 2.31, 14.08], [0.0, 6.92, 14.08], [0.0, 0.0, 15.71], [0.0, 4.62, 15.71], [-6.92, 4.62, 17.34], [-2.31, 4.62, 17.34], [-2.31, 6.92, 18.97], [-2.31, 2.31, 18.97], [0.0, 2.31, 20.6], [0.0, 6.92, 20.6], [0.0, 0.0, 22.24], [0.0, 4.62, 22.24], [-6.95, 4.74, 23.92], [-2.29, 4.44, 23.81], [-6.57, 2.44, 25.51], [-7.51, 7.11, 25.59], [-8.77, 1.47, 27.13], [-0.64, 6.43, 27.13], [-8.19, 4.19, 27.97], [-2.31, 6.92, 7.46], [-4.94, 6.93, 7.49], [-4.3, 2.31, 7.49], [-9.23, 0.0, 9.17], [-4.62, 0.0, 9.17], [-2.31, 9.22, 10.82], [-6.92, 0.01, 10.82], [-6.92, 2.31, 12.45], [-6.92, 6.92, 12.45], [-4.62, 6.92, 14.08], [-4.62, 2.31, 14.08], [-4.62, 4.62, 15.71], [-4.62, 0.0, 15.71], [-2.31, 0.0, 17.34], [-6.92, 0.0, 17.34], [-6.92, 2.31, 18.97], [-6.92, 6.92, 18.97], [-4.62, 6.92, 20.6], [-4.62, 2.31, 20.6], [-4.62, 4.62, 22.24], [-4.62, 0.0, 22.24], [-2.3, 9.2, 23.87], [-6.92, 0.09, 23.86], [-2.76, 6.78, 25.28], [-1.85, 2.21, 25.6], [-5.04, 6.87, 26.92], [-4.09, 2.87, 27.17], [-4.67, 0.25, 27.42], [-9.16, 0.75, 40.56], [-7.22, 6.71, 40.22], [-7.35, 9.02, 39.37], [-1.4, 7.06, 38.27], [-8.3, 7.19, 38.23], [-9.18, 0.56, 36.2], [-7.37, 6.6, 36.16], [-7.35, 8.9, 35.1], [-1.37, 7.04, 34.04], [-8.29, 7.09, 34.02], [-9.16, 0.53, 31.93], [-7.34, 6.53, 31.98], [-7.3, 8.85, 30.91], [-8.72, 1.56, 29.72], [-8.07, 7.0, 29.81], [-1.77, 6.29, 40.56], [-9.07, 3.02, 40.22], [-9.19, 5.33, 39.37], [-3.24, 3.37, 38.27], [-0.91, 3.5, 38.23], [-1.79, 6.1, 36.2], [-9.22, 2.9, 36.16], [-9.19, 5.21, 35.1], [-3.22, 3.34, 34.05], [-0.91, 3.4, 34.0], [-1.73, 6.05, 31.92], [-0.03, 2.84, 31.89], [-9.14, 5.14, 30.81], [-1.15, 7.03, 29.66], [-1.04, 3.34, 29.82], [-5.46, 8.13, 40.56], [-3.53, 4.87, 40.22], [-3.65, 7.18, 39.37], [-6.94, 5.22, 38.27], [-4.6, 5.35, 38.23], [-5.49, 7.94, 36.2], [-3.68, 4.75, 36.16], [-3.66, 7.06, 35.1], [-6.91, 5.19, 34.07], [-4.58, 5.23, 33.99], [-5.43, 7.84, 32.03], [-3.65, 4.66, 31.9], [-3.57, 6.96, 30.85], [-4.97, 8.78, 29.97], [-4.55, 5.16, 29.81], [-7.31, 4.44, 40.56], [-5.37, 1.18, 40.22], [-5.5, 3.48, 39.37], [-8.78, 1.52, 38.27], [-6.45, 1.65, 38.23], [-7.33, 4.25, 36.2], [-5.53, 1.06, 36.16], [-5.5, 3.37, 35.1], [-8.77, 1.51, 34.04], [-6.44, 1.55, 34.02], [-7.35, 4.15, 32.02], [-5.5, 0.98, 31.98], [-5.52, 3.25, 30.89], [-6.81, 5.13, 29.95], [-6.35, 1.39, 29.78], [-3.62, 2.6, 40.56], [-1.68, 8.56, 40.22], [-1.81, 1.64, 39.37], [-5.09, 8.91, 38.27], [-2.76, 9.04, 38.23], [-3.64, 2.41, 36.2], [-1.84, 8.44, 36.16], [-1.81, 1.52, 35.1], [-5.05, 8.89, 34.07], [-2.72, 8.93, 33.98], [-3.62, 2.33, 31.95], [-1.78, 8.36, 31.85], [-1.82, 1.4, 30.79], [-3.32, 3.23, 29.75], [-2.68, 8.8, 29.65]], "largest_force_eV_per_A": 0.029}, "notes_on_the_results": {"warnings": ["CdTe's bare levels, and so the dipole, are those of its partly filled plane, and may be far from a real surface's. So may the line-up, where the crystals hardly bond.", "The joined cell has rearranged, moving an atom of Cd in CdTe by 1.4 Å, and another search could end elsewhere.", "Alone, the slab of CdTe has rearranged, moving an atom of Cd by 1.5 Å. Its bare levels are that slab's, and the work is measured against it."]}, "run_times": ["structure search with the learned potential PET-MAD and D3 (131 atoms): 231 s on 16 vCPUs (AMD EPYC).", "r²SCAN+rVV10 potentials and edges of a bulk crystal in our DFT code (2 atoms): 4 s on 16 vCPUs (AMD EPYC).", "HSE06 band edges of a bulk crystal in our DFT code (2 atoms): 9 s on 16 vCPUs (AMD EPYC).", "r²SCAN+rVV10 relaxation of a slab in our DFT code, 5 runs (56 to 131 atoms): 50 to 896 s each on 16 vCPUs (AMD EPYC, Intel Xeon).", "r²SCAN+rVV10 single point of a slab in our DFT code, 5 runs (56 to 131 atoms): 87 to 903 s each on 16 vCPUs (Intel Xeon)."]}